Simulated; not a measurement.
{"series": "Wet etching by water, helped by NH₃, with 3 further water molecules: Si–NHSiH₃, with NH₂ or OSiH₃ on the centre", "what_changes": "the number of OSiH₃ groups on the centre", "about": "These values are gathered from the members' own records, and the series may have further members that aren't given here. A pair of members is compared in the methods that have both. The methods disagree on it if two put it in opposite orders, each by more than any stated margin, and it's otherwise too close to tell if one is within that margin. Signs are counted likewise. A percentage is null where the mean size is within the margin. Agreement between methods doesn't show that they're right.", "quantities": [{"quantity": "the free-energy barrier at 25 °C, in kJ/mol, as the largest rise from the separate reactants, their complex or an intermediate", "methods_and_checks": ["Each cluster is a free molecule, whose name gives the bond that breaks after a dash, or as atoms 1 and 2 of its SMILES, and one step's rate isn't a film's etch rate. The functionals' values are def2-TZVPD single points by PySCF 2.15.1, in SMD water unless another continuum is named, on B3LYP-D4's structures, which a learned potential proposed, and with B3LYP-D4's vibrations. Any CCSD(T) is Psi4 1.11's DLPNO, with MP2's correction to the basis limit and ωB97M-V's solvation. The separate reactants are the cluster alone, and the etchant with its waters, each at 1 mol/L but for water, which is pure. Every method's barrier is along the path whose top is the lowest found by ωB97M-V, though it may start from a minimum beside that path, and every method's highest free energy is on that same path, which needn't be the lowest by the other methods. These calculations missed their check against measurements. ωB97M-V's barriers are 13 kJ/mol (17%) off on average for molecules in water, and order 49 of 53 clearly different pairs rightly, but its differences are about as far off as the measured ones are large. Against films' etch rates it's 27 kJ/mol (30%) off for Si, Ge and their compounds, and 44 (54%) too low for metals' oxides. It orders only 24 of 35 clear pairs of films rightly, and wrongly makes nitride faster than silica in dilute HF, and Ge slower than Si in H₂O₂.", "Water's own path also runs in such a bath, so a barrier above water's doesn't mean that this etchant slows the step."]}, {"quantity": "the path's highest free energy above the separate reactants at 25 °C, in kJ/mol", "methods_and_checks": ["Each cluster is a free molecule, whose name gives the bond that breaks after a dash, or as atoms 1 and 2 of its SMILES, and one step's rate isn't a film's etch rate. The functionals' values are def2-TZVPD single points by PySCF 2.15.1, in SMD water unless another continuum is named, on B3LYP-D4's structures, which a learned potential proposed, and with B3LYP-D4's vibrations. Any CCSD(T) is Psi4 1.11's DLPNO, with MP2's correction to the basis limit and ωB97M-V's solvation. The separate reactants are the cluster alone, and the etchant with its waters, each at 1 mol/L but for water, which is pure. Every method's barrier is along the path whose top is the lowest found by ωB97M-V, though it may start from a minimum beside that path, and every method's highest free energy is on that same path, which needn't be the lowest by the other methods. These calculations missed their check against measurements. ωB97M-V's barriers are 13 kJ/mol (17%) off on average for molecules in water, and order 49 of 53 clearly different pairs rightly, but its differences are about as far off as the measured ones are large. Against films' etch rates it's 27 kJ/mol (30%) off for Si, Ge and their compounds, and 44 (54%) too low for metals' oxides. It orders only 24 of 35 clear pairs of films rightly, and wrongly makes nitride faster than silica in dilute HF, and Ge slower than Si in H₂O₂.", "Water's own path also runs in such a bath, so a barrier above water's doesn't mean that this etchant slows the step."], "members": [{"member": "Si(NH₂)₃–NHSiH₃", "ωB97M-V": 69.9, "PBE0-D3(BJ)": 57.1, "r²SCAN-D4": 50.4, "LC-ωPBE-D3(BJ)": 65.6, "ωB97M-V in C-PCM": 88.0}, {"member": "Si(OSiH₃)(NH₂)₂–NHSiH₃", "ωB97M-V": 50.3, "PBE0-D3(BJ)": 48.4, "r²SCAN-D4": 46.0, "LC-ωPBE-D3(BJ)": 49.6, "ωB97M-V in C-PCM": 60.3}, {"member": "Si(OSiH₃)₂(NH₂)–NHSiH₃", "ωB97M-V": 49.5, "PBE0-D3(BJ)": 44.3, "r²SCAN-D4": 36.2, "LC-ωPBE-D3(BJ)": 44.0, "ωB97M-V in C-PCM": 63.0}, {"member": "Si(OSiH₃)₃–NHSiH₃", "ωB97M-V": 61.1, "PBE0-D3(BJ)": 56.3, "r²SCAN-D4": 49.9, "LC-ωPBE-D3(BJ)": 54.9, "ωB97M-V in C-PCM": 67.3}], "agreement": {"margin": 4.0, "all methods": {"on_each_member's_sign": {"agree": 4, "disagree": 0}, "on_each_pair's_order": {"agree": 3, "disagree": 0, "too_close_to_tell": 3}}, "PBE0-D3(BJ) against ωB97M-V": {"on_each_member's_sign": {"agree": 4, "disagree": 0}, "on_each_pair's_order": {"agree": 4, "disagree": 0, "too_close_to_tell": 2}, "mean_difference": -6.18, "mean_absolute_difference_as_percent_of_the_mean_size": 10.7, "mean_absolute_difference_in_changes_between_members_as_percent_of_their_mean_size": 46.0}, "r²SCAN-D4 against ωB97M-V": {"on_each_member's_sign": {"agree": 4, "disagree": 0}, "on_each_pair's_order": {"agree": 3, "disagree": 0, "too_close_to_tell": 3}, "mean_difference": -12.1, "mean_absolute_difference_as_percent_of_the_mean_size": 20.9, "mean_absolute_difference_in_changes_between_members_as_percent_of_their_mean_size": 66.2}, "LC-ωPBE-D3(BJ) against ωB97M-V": {"on_each_member's_sign": {"agree": 4, "disagree": 0}, "on_each_pair's_order": {"agree": 5, "disagree": 0, "too_close_to_tell": 1}, "mean_difference": -4.18, "mean_absolute_difference_as_percent_of_the_mean_size": 7.2, "mean_absolute_difference_in_changes_between_members_as_percent_of_their_mean_size": 24.6}, "ωB97M-V in C-PCM against ωB97M-V": {"on_each_member's_sign": {"agree": 4, "disagree": 0}, "on_each_pair's_order": {"agree": 5, "disagree": 0, "too_close_to_tell": 1}, "mean_difference": 11.9, "mean_absolute_difference_as_percent_of_the_mean_size": 20.7, "mean_absolute_difference_in_changes_between_members_as_percent_of_their_mean_size": 54.4}}}]}